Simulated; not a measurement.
{"material": "Fd-3m YRh₂(110) on P2₁/m ZrS₃(001)", "family": "metals on semiconductors and insulators", "design": {"substrate": "ZrS3", "film": "YRh2", "fit": 1}, "method": "One abrupt interface between two stoichiometric slabs in vacuum, at 0 K, with the film strained to the substrate. Indices are on the axes of each space group's standard setting. Each crystal was relaxed beforehand in r²SCAN+rVV10 in VASP. The learned potential PET-MAD ranked its faces and endings, and with D3 chose the arrangement, and but for magnetic metals and some other magnets set the film's thinning and inner displacements and each slab's far face, which DFT holds as they are. r²SCAN+rVV10 in our DFT code (PAW, 480 eV, dipole correction) relaxed up to 6 Å on each side of the interface, and the same atoms of each slab alone, for up to three pairs of endings. The values are those of the pair with the highest work of separation less the cost of its two cuts, which is the potential's less what the bare slabs gain in DFT. Band edges are those of the unstrained bulk crystals in HSE06, plus any spin–orbit shift from r²SCAN in VASP, lined up by the atoms' potentials in each slab's middle, and followed to the interface along any field there.", "check_against_measurements": {"summary": "The barriers were compared with published measurements on 249 pairs, whatever face was measured and with a pair's two barriers related by its measured gap, and were 0.45 eV off for electrons and 0.53 for holes (root mean square), with the largest misses on wide gaps. Their differences between two substrates under one metal beat predicting none, though for electrons only narrowly without the gaps of over 5 eV, but those between two metals on one substrate didn't: they were 0.44 eV off against 0.38, though 70% of those measured at 0.2 eV or more had the right sign. The works were compared with those of 62 pairs, mostly from liquid drops on ceramics or glass and then raised by 28% (the median by which the solid metals' calculated surface energies exceed their liquids' measured surface tensions), and were 0.76 J/m² too high on average, most of all on nitrides, SiC and diamond, and their differences were worse than predicting none (1.04 against 0.54 J/m²). The dipole is unchecked. Where two metals' barriers were calculated to differ by 0.65 eV or more, the measured difference was typically a third of that, so a ranking of metals is the calculation's, and may not hold in real contacts. The 25 electron barriers that were calculated at 0.6 eV or less, with 1.5 eV or more for holes, were 0.5 eV too low on average. About a fifth of the library was added after this comparison: most of its magnets, ordered alloys and semimetals, every crystal of over 24 atoms, and those with Pr, Nd or a noble gas. Eleven electron barriers with those metals, seven of them Cr's, were then 0.77 eV off, or 0.43 without Cr on BN, which was 2.2 eV too low. Three more were stopped unfinished.", "properties": {"electron barrier": {"bar": "missed, with an error in a change of substrate of 0.63 eV, against a bar of 0.40 and 1.31 for predicting no change", "least_change_taken_as_resolved": "0.65 eV"}, "hole barrier": {"bar": "missed, with an error in a change of substrate of 0.80 eV, against a bar of 0.40 and 1.71 for predicting no change", "least_change_taken_as_resolved": "0.8 eV"}}, "failed": {"a barrier's change between two metals on one substrate": "an error of 0.44 eV, against a bar of 0.40 and 0.38 for predicting no change", "work of separation": "an error in a change of 1.04 J/m², against a bar of 0.45 and 0.54 for predicting no change"}}, "known_limit": "Against measurements of liquid metals on crystals with a gap, this method's works of separation did worse than predicting no change. They are those of ideal, clean faces, and can be many times the measured ones, above all on diamond, SiC and nitrides.", "warnings": ["Nothing tests whether the two crystals would react, or whether this interface could be grown. Other faces, endings or oxygen contents can give very different values."], "substrate": {"formula": "ZrS3", "space_group": "P2_1/m", "lattice_lengths_A": [5.143, 3.637, 9.022], "face": "(001)", "cells_in_the_ending": 1, "outer_planes_before_relaxing": "S₂, Zr at 1.6 Å, S at 2.5 Å", "hse06_gap_eV": 1.97, "r2scan_rvv10_gap_without_spin_orbit_coupling_eV": 1.43, "spin_orbit_coupling_included": true, "bare_ionisation_energy_eV": 6.61, "bare_electron_affinity_eV": 4.64}, "film": {"formula": "YRh2", "space_group": "Fd-3m", "lattice_lengths_A": [7.482, 7.482, 7.482], "face": "(110)", "cells_in_the_ending": 1, "outer_planes_before_relaxing": "Y₂Rh₂, Rh₂ at 1.3 Å, Y₂Rh₂ at 2.6 Å", "note": "The lattice lengths are the unstrained crystal's, and the bare levels the strained film's.", "bare_work_function_eV": 3.69}, "fit": "1 cell of YRh₂(110) on 2 of ZrS₃(001), with [1-10] along [100], in 37.4 Å² and 78 atoms; the film is strained by −2.8% and −2.8% in the plane and +2.9% along its normal", "values": {"electron_barrier_eV": 0.28, "hole_barrier_eV": 1.69, "work_of_separation_J_per_m2": 2.14, "shortest_distance_across_A": 2.31, "interface_dipole_eV": -1.23}, "standard_errors": {"work_of_separation_J_per_m2": 0.05, "electron_barrier_eV": 0.03, "hole_barrier_eV": 0.03, "interface_dipole_eV": 0.28, "shortest_distance_across_A": 0.02}, "definitions": {"electron_barrier_eV": "The substrate's conduction edge less the Fermi level.", "hole_barrier_eV": "The Fermi level less the substrate's valence edge.", "work_of_separation_J_per_m2": "The energy to part the interface into two relaxed slabs, with the film still strained.", "shortest_distance_across_A": "The shortest distance between an atom of the substrate and one of the film.", "interface_dipole_eV": "How far joining raises the film's levels against the substrate's, from where a common vacuum level puts them.", "standard_errors": "Rough allowances for tied endings, a field in a slab, charge in r²SCAN's bands or a semimetal's gap on the k-mesh. They aren't statistical, and leave out the method's own error."}, "search": ["the learned potential PET-MAD, with D3's dispersion, relaxed 30 placings of 3 pairs of endings, and has a work of separation of 2.33 J/m² for this one", "ZrS₃ ends, before relaxing and in one cell of its face, in S₂, Zr at 1.6 Å, S at 2.5 Å", "YRh₂ ends, before relaxing and in one cell of its face, in Y₂Rh₂, Rh₂ at 1.3 Å, Y₂Rh₂ at 2.6 Å"], "other_endings": ["in the same DFT with YRh₂ ending in Rh, Y₂Rh₂ at 1.3 Å, Rh₂ at 2.6 Å, which ranks 0.02 J/m² behind: electron barrier 0.28 eV, hole barrier 1.69 eV, dipole −0.89 eV and work of separation 2.08 J/m² (its joined cell's furthest atom, of Y, moved 0.33 Å)", "in the same DFT with YRh₂ ending in Rh₂, Y₂Rh₂ at 1.3 Å, Rh₂ at 2.6 Å, which ranks 0.10 J/m² behind: electron barrier 0.21 eV, hole barrier 1.75 eV, dipole −0.68 eV and work of separation 2.03 J/m² (its joined cell's furthest atom, of S, moved 0.47 Å; less sure, for charge in r²SCAN's own bands)", "another pair of endings ties with the first, in this ranking or in the potential's alone, so its values could have come first"], "bonding": "shortest distance across 2.31 Å (Rh–S, the film's atom first); contacts within 1.17 times their covalent radii and 0.7 Å of both atoms' shortest: Rh–S 5.3 per nm² at 2.31 Å, Y–S 10.7 per nm² at 2.72–2.80 Å", "structure": {"cell_A": [[0.0, 5.143, 0.0], [-7.273, 0.0, 0.0], [0.0, 0.0, 51.2]], "symbols": "S S Zr S S Zr S S S S Zr S S Zr S S S S Zr S S Zr S S S S Zr S S Zr S S S S Zr S S Zr S S S S Zr S S Zr S S Rh Rh Y Y Rh Rh Rh Rh Y Y Rh Rh Rh Rh Y Y Rh Rh Rh Rh Y Y Rh Rh Rh Rh Y Y Rh Rh", "substrate_atoms": 48, "positions_from_the_learned_potential_A": [[-2.73, 5.06, 6.6], [-2.73, 1.98, 6.6], [-0.91, 0.95, 8.17], [-0.91, 3.52, 9.08], [-2.73, 0.94, 10.04], [-2.73, 3.52, 10.95], [-0.91, 2.47, 12.51], [-0.91, 4.54, 12.53], [-2.73, 1.09, 15.55], [-2.73, 3.15, 15.57], [-0.91, 2.11, 17.13], [-0.91, 4.68, 18.02], [-2.73, 2.11, 19.0], [-2.73, 4.68, 19.89], [-0.91, 3.64, 21.45], [-0.91, 0.56, 21.47], [-2.73, 2.25, 24.49], [-2.73, 4.31, 24.51], [-0.91, 3.27, 26.07], [-0.96, 0.7, 27.04], [-2.73, 3.28, 27.96], [-2.76, 0.71, 28.96], [-0.83, 4.58, 30.38], [-0.83, 1.97, 30.38], [-6.36, 5.06, 6.6], [-6.37, 1.98, 6.6], [-4.55, 0.95, 8.17], [-4.55, 3.52, 9.08], [-6.37, 0.94, 10.04], [-6.36, 3.52, 10.95], [-4.55, 2.47, 12.51], [-4.55, 4.54, 12.53], [-6.36, 1.09, 15.55], [-6.36, 3.15, 15.57], [-4.55, 2.11, 17.13], [-4.55, 4.68, 18.02], [-6.36, 2.11, 19.0], [-6.36, 4.68, 19.89], [-4.55, 3.64, 21.45], [-4.55, 0.56, 21.47], [-6.36, 2.25, 24.49], [-6.36, 4.31, 24.51], [-4.55, 3.27, 26.07], [-4.5, 0.7, 27.02], [-6.36, 3.28, 27.9], [-6.35, 0.71, 28.81], [-4.63, 4.54, 30.34], [-4.63, 2.0, 30.34], [-2.02, 0.7, 44.6], [-6.04, 3.27, 44.6], [-6.63, 0.7, 43.63], [-1.43, 3.27, 43.63], [-4.03, 4.55, 43.38], [-4.04, 1.98, 43.37], [-5.89, 3.27, 42.05], [-2.18, 0.7, 42.04], [-3.09, 3.27, 40.76], [-4.97, 0.7, 40.76], [-0.39, 1.98, 40.72], [-0.4, 4.55, 40.72], [-2.21, 0.7, 39.35], [-5.85, 3.27, 39.35], [-6.74, 0.7, 37.99], [-1.33, 3.27, 37.99], [-4.03, 4.55, 37.99], [-4.03, 1.98, 37.99], [-5.9, 3.27, 36.62], [-2.16, 0.7, 36.65], [-3.13, 3.27, 35.39], [-5.0, 0.7, 35.28], [-0.39, 1.97, 35.15], [-0.39, 4.56, 35.15], [-2.35, 0.7, 34.03], [-5.78, 3.27, 33.93], [-6.57, 0.7, 32.37], [-1.49, 3.27, 32.68], [-4.03, 4.57, 32.57], [-4.02, 1.98, 32.57]], "relaxed_positions_A": [[-2.73, 5.06, 6.6], [-2.73, 1.98, 6.6], [-0.91, 0.95, 8.17], [-0.91, 3.52, 9.08], [-2.73, 0.94, 10.04], [-2.73, 3.52, 10.95], [-0.91, 2.47, 12.51], [-0.91, 4.54, 12.53], [-2.73, 1.09, 15.55], [-2.73, 3.15, 15.57], [-0.91, 2.11, 17.13], [-0.91, 4.68, 18.02], [-2.73, 2.11, 19.0], [-2.73, 4.68, 19.89], [-0.91, 3.64, 21.45], [-0.91, 0.56, 21.47], [-2.73, 2.25, 24.49], [-2.73, 4.31, 24.51], [-0.91, 3.27, 26.07], [-0.95, 0.7, 27.03], [-2.73, 3.27, 27.96], [-2.77, 0.7, 28.97], [-0.82, 4.57, 30.35], [-0.82, 1.97, 30.35], [-6.36, 5.06, 6.6], [-6.37, 1.98, 6.6], [-4.55, 0.95, 8.17], [-4.55, 3.52, 9.08], [-6.37, 0.94, 10.04], [-6.36, 3.52, 10.95], [-4.55, 2.47, 12.51], [-4.55, 4.54, 12.53], [-6.36, 1.09, 15.55], [-6.36, 3.15, 15.57], [-4.55, 2.11, 17.13], [-4.55, 4.68, 18.02], [-6.36, 2.11, 19.0], [-6.36, 4.68, 19.89], [-4.55, 3.64, 21.45], [-4.55, 0.56, 21.47], [-6.36, 2.25, 24.49], [-6.36, 4.31, 24.51], [-4.55, 3.27, 26.07], [-4.49, 0.7, 26.99], [-6.35, 3.27, 27.9], [-6.3, 0.7, 28.81], [-4.61, 4.54, 30.33], [-4.61, 2.01, 30.33], [-2.09, 0.7, 44.61], [-6.11, 3.27, 44.61], [-6.7, 0.7, 43.64], [-1.51, 3.27, 43.64], [-4.1, 4.55, 43.38], [-4.11, 1.98, 43.38], [-5.96, 3.27, 42.05], [-2.25, 0.7, 42.05], [-3.17, 3.27, 40.77], [-5.04, 0.7, 40.76], [-0.47, 1.98, 40.73], [-0.47, 4.55, 40.72], [-2.28, 0.7, 39.36], [-5.92, 3.27, 39.36], [-6.81, 0.7, 38.0], [-1.4, 3.27, 38.0], [-4.1, 4.56, 38.0], [-4.1, 1.98, 38.0], [-5.96, 3.27, 36.63], [-2.23, 0.7, 36.66], [-3.18, 3.27, 35.39], [-5.07, 0.7, 35.31], [-0.46, 1.98, 35.16], [-0.47, 4.56, 35.16], [-2.41, 0.7, 34.03], [-5.83, 3.27, 33.96], [-6.6, 0.7, 32.36], [-1.58, 3.27, 32.62], [-4.1, 4.57, 32.58], [-4.1, 1.98, 32.58]], "largest_force_eV_per_A": 0.04}, "run_times": ["structure search with the learned potential PET-MAD and D3 (78 atoms): 133 s on 16 vCPUs (AMD EPYC).", "r²SCAN+rVV10 potentials and edges of a bulk crystal in our DFT code (8 atoms): 8 s on 16 vCPUs (AMD EPYC).", "HSE06 band edges of a bulk crystal in our DFT code (8 atoms): 9 s on 16 vCPUs (AMD EPYC).", "r²SCAN+rVV10 relaxation of a slab in our DFT code, 7 runs (30 to 78 atoms): 29 to 163 s each on 16 vCPUs (AMD EPYC, Intel Xeon).", "r²SCAN+rVV10 single point of a slab in our DFT code, 7 runs (30 to 78 atoms): 27 to 269 s each on 16 vCPUs (AMD EPYC, Intel Xeon)."]}